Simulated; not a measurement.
{"film": "amorphous In–Ga–Zn oxide (In:Ga:Zn = 1:2:1)", "defect": "an added H₂ molecule", "series": "H₂ molecules in amorphous In–Ga–Zn oxide (In:Ga:Zn = 1:2:1), from site to site", "method": "Plane-wave PAW DFT in our DFT code, at the one k-point (¼, ¼, ¼) and at the film's own fixed lattice. r²SCAN found the structures, with the middle of a smooth cutoff at 330 eV in the searches and then at 540 eV. HSE06, DD-PBE0 and HISS are single points at those structures, at 510 eV. DD-PBE0 has 1/ε∞ = 0.287 of exact exchange, by the film's calculated ε∞, and HISS is a double range-separated hybrid. An even number of electrons was relaxed without spin, and then tested for a lower magnetic state in r²SCAN, but in the hybrids only at saddles with a narrow gap. \"HSE06, relaxed\" is no single point, but has each structure converged again in HSE06. At each charge DFT relaxed starting structures about the site, and for a full shell that stayed there a learned potential proposed more. The lowest form at the site was taken, which needn't be the lowest in the cell. Where hops were searched, it then settled, step by step, into any lower minimum that it reaches with its electrons kept, either over less than 0.2 eV or, if that minimum is no hop away, by a way no higher than its lowest hop. Values are for the settled form unless they say otherwise. Only intact H₂ was searched, and a split pair may lie lower. Its turning is treated as a harmonic vibration, which is crude in a wide void. A hop moves an O or H by over 1.5 Å to another site, or changes what an H is bonded to. It keeps any trapped electrons at every minimum and saddle on its way, and in r²SCAN has a barrier back of at least 0.15 eV. Its barrier is r²SCAN's highest saddle over the start, with no zero-point energy or correction for images. Where it has several, those within 0.1 eV of that one were tested too, and some lower ones, as where its prefactor is large. Its rate adds the waiting time over any of them that lengthens the wait by a quarter or more in some method. An untested one may still be the slowest. A rate is along that one way, and counts no time in any minimum but the start. A hop's end may fall further. A single hop may be undone, so these aren't the activation energies of diffusion. Climbing-image nudged elastic bands (NEBs) ran towards the likeliest neighbouring minima. A saddle was sought at each hump, and any that converged was relaxed down both sides, until saddles, or NEBs with no hump, joined the two ends, or a few rounds had run. The lowest hops found are given, with each sort of end in turn. Rates are from harmonic transition-state theory with quantum modes and no thermal expansion, times Skodje and Truhlar's tunnelling factor for a parabolic barrier. A prefactor is one saddle's rate divided by exp(−barrier/kT), so it includes the zero-point energy, which the barrier leaves out. Every method's rate has r²SCAN's prefactor, in which any other mode within 15 cm⁻¹ of zero counts as 15. The modes are the whole cell's, at the lower cutoff. Structures and charges are r²SCAN's. In, Ga and Zn count as bonded to O within 2.65, 2.35 and 2.5 Å, and to H within 2.45, 2.2 and 2.25. A bond to O is broken or made if it passes that by 0.15 Å on both sides. Coordinates are in Å from the O, the vacant site, the H or the middle of two H.", "film's_making": "The film is modelled by 8 cubic, periodic and stoichiometric cells of 171 atoms, with no surface and no hydrogen of their own. A learned potential cooled each from a melt, at 10 K/ps from 1,900 to 700 K, at no pressure. r²SCAN relaxed the cells to zero pressure, though a cube keeps a shear stress of about 1 GPa, and aged them: it put a vacancy (neutral, and +2) or a proton at each O, or a hydride beside each metal atom, relaxed, undid that and relaxed again, and kept any form that was over 0.04 eV lower with no O–O or metal–metal bond. A wider search can still find lower ones. A sputtered or ALD film isn't made so, and its structure may differ.", "known_errors": "At 34 sites r²SCAN's search was repeated with twice the effort and another seed. Of their 50 lowest barriers, 37 stayed within 0.05 eV. The rest moved by a median of 24%, and three several-fold, mostly as the defect began in another form. At the full cutoff and with opposite finite differences, 12 hops' r²SCAN prefactors moved by 0.08 of a decade (root mean square; 20%), but the harmonic approximation itself wasn't tested. Converged again in cells eight times as large, in r²SCAN at the lower cutoff, 61 barriers moved by 0.10 eV (root mean square; 12% of their mean), and most where the defect rearranges the film widely. Nine more had saddles whose filled level lay over r²SCAN's conduction edge or within 0.3 eV of it, and at least four of those ionised. Even with their electrons kept at the defect, the nine fell by 25% on average (17% in HSE06 at those structures), and two by over 75%. At the same structures, 31 r²SCAN barriers differed in VASP by 0.05 eV (root mean square; 6%). Against the RPA at the same structures, 36 barriers of defects with H were on average 12% lower in r²SCAN, and 7 to 8% in HSE06 and DD-PBE0, while HISS's scattered by 12%. For 24 of bare vacancies, the root mean square difference was 5% in HSE06 and DD-PBE0, 10% in r²SCAN and 14% in HISS.", "lab_check": "We found no measured barrier or rate that is known to be this defect's, so these values are unchecked. Models of films' anneals and transistors' drift that were built on like calculations have missed their tests against measurements.", "cell": {"atoms": "In18 Ga36 Zn18 O99", "side_Å": 13.02, "film's_density_g/cm³": 5.66}, "site": "cell 6, site 122, an O that was chosen beside its cell's widest void", "charges": [{"charge": "0", "start": {"hydrogen_is": "H₂", "hydrogen": [{"nearest_O_Å": 2.649, "other_H_Å": 0.748, "Bader_charge_e": 0.0}, {"nearest_O_Å": 2.619, "other_H_Å": 0.748, "Bader_charge_e": -0.01}]}, "search": "33 relaxations at neighbouring places, 29 NEBs and 33 saddles", "hops": [{"hop": "from H₂ to one H on metal and a hydroxyl", "saddles_on_the_way": 1, "H_moves_Å": [1.16, 2.1], "film's_change": {"furthest_move": "O by 0.40 Å"}, "saddle": {"its_unstable_mode_moves_most": "H", "hydrogen": [{"nearest_O_Å": 2.238, "its_metals": "In at 1.93 Å (5 O)", "other_H_Å": 0.952, "Bader_charge_e": -0.36}, {"nearest_O_Å": 1.289, "next_O_Å": 2.49, "between_those_O_Å": 2.59, "nearest_O's_metals": "Ga at 1.87 Å (4 O), Ga at 1.99 Å (5 O), In at 2.25 Å (6 O)", "other_H_Å": 0.952, "Bader_charge_e": 0.37}], "atoms_within_3.5_Å_of_the_moving_H_xyz": "H 0.00 0.00 0.00; H 0.73 0.60 0.13; O -0.93 -0.89 -0.07; In 1.14 0.78 -1.74; Ga -0.95 -1.13 1.79; O -1.00 0.57 -2.21; Ga -2.45 -0.09 -1.06; In 0.44 -2.60 -0.58; O 0.65 -2.13 1.54; O 1.85 -1.34 -1.75; O -1.04 0.43 2.77; O -3.11 0.16 0.78; O 1.20 2.87 -1.27", "imaginary_wavenumber_cm⁻¹": 739}, "end": {"hydrogen_is": "one H on metal and a hydroxyl", "hydrogen": [{"nearest_O_Å": 2.358, "its_metals": "In at 1.79 Å (5 O)", "other_H_Å": 1.361, "Bader_charge_e": -0.42}, {"nearest_O_Å": 1.014, "next_O_Å": 2.34, "between_those_O_Å": 2.59, "nearest_O's_metals": "Ga at 1.91 Å (4 O), Ga at 2.07 Å (5 O), In at 2.31 Å (6 O)", "other_H_Å": 1.361, "Bader_charge_e": 0.54}]}, "end_over_the_start_eV": {"r²SCAN": 0.4, "HSE06": 0.32, "DD-PBE0": 0.31, "HISS": 0.33, "HSE06, relaxed": 0.32}, "barrier_eV": {"r²SCAN": 0.55, "HSE06": 0.55, "DD-PBE0": 0.55, "HISS": 0.58, "HSE06, relaxed": 0.55}, "barrier's_range_across_methods": {"eV": 0.04, "percent_of_their_mean": 6}, "zero-point_change_eV": 0.03, "rates": {"100 °C": {"prefactor_THz": 0.42, "log10_of_the_rate_per_second": {"r²SCAN": 4.1, "HSE06": 4.3, "DD-PBE0": 4.2, "HISS": 3.8, "HSE06, relaxed": 4.2}, "range_in_decades": 0.5, "H's_rate_over_D's": 2.0}, "250 °C": {"prefactor_THz": 0.29, "log10_of_the_rate_per_second": {"r²SCAN": 6.1, "HSE06": 6.2, "DD-PBE0": 6.2, "HISS": 5.9, "HSE06, relaxed": 6.2}, "range_in_decades": 0.3, "H's_rate_over_D's": 2.0}, "400 °C": {"prefactor_THz": 0.22, "log10_of_the_rate_per_second": {"r²SCAN": 7.2, "HSE06": 7.3, "DD-PBE0": 7.3, "HISS": 7.0, "HSE06, relaxed": 7.2}, "range_in_decades": 0.3, "H's_rate_over_D's": 1.9}}}, {"hop": "from H₂ to one H on metal and a hydroxyl", "saddles_on_the_way": 1, "H_moves_Å": [1.39, 0.86], "film's_change": {"furthest_move": "Ga by 0.72 Å", "move_over_0.5_Å": "1 Ga", "bonds_broken": "1 Ga–O", "bonds_made": "1 Ga–O"}, "saddle": {"its_unstable_mode_moves_most": "H", "hydrogen": [{"nearest_O_Å": 1.333, "next_O_Å": 2.49, "between_those_O_Å": 2.56, "nearest_O's_metals": "Ga at 1.85 Å (4 O), In at 2.17 Å (6 O)", "other_H_Å": 0.948, "Bader_charge_e": 0.37}, {"nearest_O_Å": 2.277, "its_metals": "In at 2.01 Å (5 O)", "other_H_Å": 0.948, "Bader_charge_e": -0.37}], "atoms_within_3.5_Å_of_the_moving_H_xyz": "H 0.00 0.00 0.00; H 0.09 0.84 -0.42; O -0.26 -1.20 0.52; O -2.19 -0.57 -1.04; Ga 1.37 -1.74 1.21; In -0.68 -2.06 -1.42; Ga -2.47 -0.39 0.75; In 0.05 1.22 -2.39; O 0.81 -0.84 -2.56; O 1.88 -0.24 2.11; O -2.14 1.03 1.93; O 2.25 -2.44 -0.28", "imaginary_wavenumber_cm⁻¹": 773}, "end": {"hydrogen_is": "one H on metal and a hydroxyl", "hydrogen": [{"nearest_O_Å": 0.987, "next_O_Å": 2.58, "between_those_O_Å": 2.68, "nearest_O's_metals": "Ga at 1.87 Å (4 O), In at 2.20 Å (6 O)", "other_H_Å": 1.706, "Bader_charge_e": 0.58}, {"nearest_O_Å": 2.645, "its_metals": "In at 1.78 Å (5 O)", "other_H_Å": 1.706, "Bader_charge_e": -0.42}]}, "end_over_the_start_eV": {"r²SCAN": 0.31, "HSE06": 0.27, "DD-PBE0": 0.27, "HISS": 0.34, "HSE06, relaxed": 0.26}, "barrier_eV": {"r²SCAN": 0.68, "HSE06": 0.74, "DD-PBE0": 0.76, "HISS": 0.88, "HSE06, relaxed": 0.74}, "barrier's_range_across_methods": {"eV": 0.2, "percent_of_their_mean": 27}, "zero-point_change_eV": -0.02, "rates": {"100 °C": {"prefactor_THz": 2.6, "log10_of_the_rate_per_second": {"r²SCAN": 3.2, "HSE06": 2.5, "DD-PBE0": 2.1, "HISS": 0.5, "HSE06, relaxed": 2.5}, "range_in_decades": 2.7, "H's_rate_over_D's": 2.5}, "250 °C": {"prefactor_THz": 1.3, "log10_of_the_rate_per_second": {"r²SCAN": 5.5, "HSE06": 5.0, "DD-PBE0": 4.7, "HISS": 3.6, "HSE06, relaxed": 5.0}, "range_in_decades": 2.0, "H's_rate_over_D's": 2.2}, "400 °C": {"prefactor_THz": 0.8, "log10_of_the_rate_per_second": {"r²SCAN": 6.8, "HSE06": 6.4, "DD-PBE0": 6.2, "HISS": 5.3, "HSE06, relaxed": 6.4}, "range_in_decades": 1.5, "H's_rate_over_D's": 2.0}}}, {"hop": "H₂ moves to another place", "saddles_on_the_way": 1, "H_moves_Å": [4.22, 4.0], "film's_change": {"furthest_move": "Zn by 0.15 Å"}, "saddle": {"its_unstable_mode_moves_most": "H", "hydrogen": [{"nearest_O_Å": 2.088, "its_metals": "In at 2.36 Å (5 O)", "other_H_Å": 0.742, "Bader_charge_e": -0.03}, {"nearest_O_Å": 2.068, "its_metals": "In at 2.39 Å (5 O)", "other_H_Å": 0.742, "Bader_charge_e": 0.02}], "atoms_within_3.5_Å_of_the_moving_H_xyz": "H 0.00 0.00 0.00; H -0.07 0.74 0.03; O -0.19 -1.37 -1.56; O 2.19 -0.20 -0.11; In 1.52 0.33 1.78; Ga -1.87 -0.24 -1.43; O -2.04 1.27 -0.28; Ga 1.55 -1.62 -1.05; O -0.11 1.62 2.16; Ga -1.79 1.26 1.59; O -2.79 -1.44 -0.41; O -2.21 -0.27 2.50; O 0.97 -1.29 3.01", "imaginary_wavenumber_cm⁻¹": 408}, "end": {"hydrogen_is": "H₂", "hydrogen": [{"nearest_O_Å": 2.052, "other_H_Å": 0.751, "Bader_charge_e": 0.12}, {"nearest_O_Å": 2.498, "its_metals": "In at 2.43 Å (5 O)", "other_H_Å": 0.751, "Bader_charge_e": -0.14}]}, "end_over_the_start_eV": {"r²SCAN": 0.27, "HSE06": 0.29, "DD-PBE0": 0.29, "HISS": 0.28, "HSE06, relaxed": 0.29}, "barrier_eV": {"r²SCAN": 0.99, "HSE06": 0.97, "DD-PBE0": 0.96, "HISS": 0.97, "HSE06, relaxed": 0.97}, "barrier's_range_across_methods": {"eV": 0.02, "percent_of_their_mean": 2}, "zero-point_change_eV": 0.06, "rates": {"100 °C": {"prefactor_THz": 0.55, "log10_of_the_rate_per_second": {"r²SCAN": -1.6, "HSE06": -1.3, "DD-PBE0": -1.3, "HISS": -1.3, "HSE06, relaxed": -1.3}, "range_in_decades": 0.3, "H's_rate_over_D's": 1.0}, "250 °C": {"prefactor_THz": 0.76, "log10_of_the_rate_per_second": {"r²SCAN": 2.4, "HSE06": 2.6, "DD-PBE0": 2.6, "HISS": 2.6, "HSE06, relaxed": 2.6}, "range_in_decades": 0.2, "H's_rate_over_D's": 1.2}, "400 °C": {"prefactor_THz": 0.89, "log10_of_the_rate_per_second": {"r²SCAN": 4.6, "HSE06": 4.7, "DD-PBE0": 4.7, "HISS": 4.7, "HSE06, relaxed": 4.7}, "range_in_decades": 0.2, "H's_rate_over_D's": 1.2}}}]}], "note_on_the_runs": "A run of rough relaxations has up to four, with the time of all and the steps of the longest.", "run_times": ["rough r²SCAN relaxations of a search, in our DFT code, 9 runs (173 atoms): 93 to 702 s each on 8 vCPUs (AMD EPYC, Intel Xeon).", "rough r²SCAN bands, with their saddles and descents, in our DFT code, 29 runs (173 atoms): 180 to 4,308 s each on 8 vCPUs (AMD EPYC, Intel Xeon).", "r²SCAN saddle search and single point, in our DFT code, 3 runs (173 atoms): 340 to 363 s each on 8 vCPUs (AMD EPYC).", "single points in HSE06, DD-PBE0, HISS, with the search for lower states, in our DFT code, 6 runs (173 atoms): 38 to 61 s each on one H200.", "HSE06 saddle search and single point, in our DFT code, 3 runs (173 atoms): 32 to 34 s each on one H200.", "r²SCAN relaxation and single point, in our DFT code, 3 runs (173 atoms): 243 to 284 s each on 8 vCPUs (AMD EPYC).", "HSE06 relaxation and single point, in our DFT code, 3 runs (173 atoms): 24 to 29 s each on one H200.", "the whole cell's rough r²SCAN force constants, by finite differences, in our DFT code, 4 runs (173 atoms): 200 to 221 s each on one H200."]}